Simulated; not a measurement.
{"material": "F-43m AlSb(110) on F-43m GaP(110)", "family": "junctions of semiconductors and insulators", "design": {"substrate": "GaP", "film": "AlSb", "fit": 1}, "method": "One abrupt interface between two stoichiometric slabs in vacuum, at 0 K, with the film strained to the substrate. Indices are on the axes of each space group's standard setting. Each crystal was relaxed beforehand in r²SCAN+rVV10 in VASP. The learned potential PET-MAD ranked its faces and endings, and with D3 chose the arrangement, and but for magnetic metals and some other magnets set the film's thinning and inner displacements and each slab's far face, which DFT holds as they are. r²SCAN+rVV10 in our DFT code (PAW, 480 eV, dipole correction) relaxed up to 6 Å on each side of the interface, and the same atoms of each slab alone, for up to three pairs of endings. The values are those of the pair with the highest work of separation less the cost of its two cuts, which is the potential's less what the bare slabs gain in DFT. Band edges are those of the unstrained bulk crystals in HSE06, plus any spin–orbit shift from r²SCAN in VASP, lined up by the atoms' potentials in each slab's middle, and followed to the interface along any field there.", "check_against_measurements": {"summary": "The valence offsets were compared with published measurements on 103 pairs, whatever face was measured, and the conduction offsets on 40, many of them derived from measured gaps. They were 0.91 and 0.93 eV off (root mean square). Half of the valence offsets were within 0.38 eV, but 19 missed by over 1 eV, and the worst by 3.9 eV. Sorted afterwards, those with a face that is said to be made neutral by a partly filled plane, or with a warning of a field, did no better than predicting no change, and those with a gap of over 6 eV were about 1.2 eV off. The work and the dipole are unchecked. About a fifth of the library was added after this comparison: most of its magnets, ordered alloys and semimetals, every crystal of over 24 atoms, and those with Pr, Nd or a noble gas.", "properties": {"valence offset": {"bar": "missed, with a mean error in a change of 0.92 eV, against a bar of 0.35 and 1.76 for predicting no change", "least_change_taken_as_resolved": "0.95 eV"}, "conduction offset": {"bar": "missed, with a mean error in a change of 0.70 eV, against a bar of 0.35 and 1.42 for predicting no change", "least_change_taken_as_resolved": "0.95 eV"}}}, "known_limit": "Our DFT code often warns that a k-mesh, which is shifted off Γ, lacks the crystal's symmetry. For 107 bulk crystals with that warning, the HSE06 gaps were within 0.1 eV of VASP's. Its effect on the slabs is untested.", "warnings": ["Nothing tests how far the two crystals would react in time, or whether this interface could be grown. Other faces, endings or oxygen contents can give very different values."], "substrate": {"formula": "GaP", "space_group": "F-43m", "lattice_lengths_A": [5.434, 5.434, 5.434], "face": "(110)", "cells_in_the_ending": 1, "outer_planes_before_relaxing": "GaP, GaP at 1.9 Å", "on_the_relaxed_bare_face": "each element's outermost atom lies at a depth of 0.0 Å for P and 0.6 Å for Ga", "hse06_gap_eV": 2.21, "r2scan_rvv10_gap_without_spin_orbit_coupling_eV": 1.79, "spin_orbit_coupling_included": true, "bare_ionisation_energy_eV": 5.75, "bare_electron_affinity_eV": 3.53}, "film": {"formula": "AlSb", "space_group": "F-43m", "lattice_lengths_A": [6.165, 6.165, 6.165], "face": "(110)", "cells_in_the_ending": 1, "outer_planes_before_relaxing": "AlSb, AlSb at 2.2 Å", "on_the_relaxed_bare_face": "each element's outermost atom lies at a depth of 0.0 Å for Sb and 0.8 Å for Al", "note": "The lattice lengths are the unstrained crystal's, and the bare levels the strained film's.", "hse06_gap_eV": 1.55, "r2scan_rvv10_gap_without_spin_orbit_coupling_eV": 1.45, "spin_orbit_coupling_included": true, "bare_ionisation_energy_eV": 5.14, "bare_electron_affinity_eV": 3.59}, "fit": "3 cells of AlSb(110) on 4 of GaP(110), with [1-1-2] along [1-10], in 83.5 Å² and 146 atoms; the film is strained by +1.8% and +1.8% in the plane and −1.0% along its normal", "values": {"valence_offset_eV": 0.47, "conduction_offset_eV": -0.19, "work_of_separation_J_per_m2": 0.89, "shortest_distance_across_A": 2.4, "interface_dipole_eV": -0.13, "alignment": "straddling (type I), with the lower conduction edge in AlSb and the higher valence edge in AlSb"}, "standard_errors": {}, "definitions": {"valence_offset_eV": "The film's valence edge less the substrate's.", "conduction_offset_eV": "The film's conduction edge less the substrate's.", "work_of_separation_J_per_m2": "The energy to part the interface into two relaxed slabs, with the film still strained.", "shortest_distance_across_A": "The shortest distance between an atom of the substrate and one of the film.", "interface_dipole_eV": "How far joining raises the film's levels against the substrate's, from where a common vacuum level puts them."}, "search": ["the learned potential PET-MAD, with D3's dispersion, relaxed 32 placings, and has a work of separation of 0.86 J/m² for this one", "GaP ends, before relaxing and in one cell of its face, in GaP, GaP at 1.9 Å", "AlSb ends, before relaxing and in one cell of its face, in AlSb, AlSb at 2.2 Å"], "other_endings": [], "bonding": "shortest distance across 2.40 Å (Al–P, the film's atom first); contacts within 1.17 times their covalent radii and 0.7 Å of both atoms' shortest: Al–P 3.6 per nm² at 2.40–2.65 Å, Al–Ga 2.4 per nm² at 2.49–2.81 Å, Sb–P 1.2 per nm² at 2.55 Å, Sb–Ga 2.4 per nm² at 2.65 Å", "structure": {"cell_A": [[7.685, 0.0, 0.0], [0.0, 10.869, 0.0], [0.0, 0.0, 56.0]], "symbols": "Ga P Ga P Ga P Ga P Ga P Ga P Ga P Ga P Ga P Ga P Ga P Ga P Ga P Ga P Ga P Ga P Ga P Ga P Ga P Ga P Ga P Ga P Ga P Ga P Ga P Ga P Ga P Ga P Ga P Ga P Ga P Ga P Ga P Ga P Ga P Ga P Ga P Ga P Ga P Ga P Al Sb Al Sb Al Sb Al Sb Al Sb Al Sb Al Sb Al Sb Al Sb Al Sb Al Sb Al Sb Al Sb Al Sb Al Sb Al Sb Al Sb Al Sb Al Sb Al Sb Al Sb Al Sb Al Sb Al Sb Al Sb Al Sb Al Sb Al Sb Al Sb Al Sb Al Sb Al Sb Al Sb", "substrate_atoms": 80, "positions_from_the_learned_potential_A": [[1.92, 2.34, 7.92], [7.68, 1.2, 7.32], [7.68, 0.0, 9.37], [1.92, 4.08, 9.45], [1.92, 2.7, 11.38], [7.68, 1.34, 11.34], [0.0, 0.0, 13.28], [1.92, 4.08, 13.28], [1.92, 2.72, 15.2], [0.0, 1.36, 15.2], [0.0, 0.0, 17.12], [1.92, 4.08, 17.12], [1.92, 2.72, 19.04], [0.0, 1.36, 19.04], [0.01, 0.01, 20.99], [1.89, 4.04, 20.99], [1.85, 2.68, 22.94], [7.66, 1.29, 23.0], [7.54, 10.69, 24.89], [1.92, 4.12, 24.79], [1.92, 7.77, 7.92], [7.68, 6.64, 7.32], [7.68, 5.44, 9.37], [1.92, 9.51, 9.45], [1.92, 8.14, 11.38], [7.68, 6.77, 11.34], [0.0, 5.43, 13.28], [1.92, 9.51, 13.28], [1.92, 8.15, 15.2], [0.0, 6.79, 15.2], [0.0, 5.43, 17.12], [1.92, 9.51, 17.12], [1.92, 8.15, 19.04], [0.0, 6.79, 19.04], [0.02, 5.45, 20.95], [1.93, 9.51, 21.0], [1.95, 8.16, 22.96], [0.01, 6.83, 22.84], [0.05, 5.68, 24.87], [1.98, 9.55, 24.95], [5.76, 2.34, 7.92], [3.84, 1.2, 7.32], [3.84, 0.0, 9.37], [5.76, 4.08, 9.45], [5.77, 2.7, 11.38], [3.84, 1.34, 11.34], [3.84, 0.0, 13.28], [5.76, 4.08, 13.28], [5.76, 2.72, 15.2], [3.84, 1.36, 15.2], [3.84, 0.0, 17.12], [5.76, 4.08, 17.12], [5.76, 2.72, 19.04], [3.84, 1.36, 19.04], [3.85, 10.87, 20.9], [5.78, 4.09, 20.97], [5.86, 2.8, 22.94], [3.88, 1.53, 22.73], [3.83, 10.65, 24.12], [5.88, 4.12, 24.91], [5.76, 7.77, 7.92], [3.84, 6.64, 7.32], [3.84, 5.44, 9.37], [5.76, 9.51, 9.45], [5.77, 8.14, 11.38], [3.84, 6.77, 11.34], [3.84, 5.43, 13.28], [5.76, 9.51, 13.28], [5.76, 8.15, 15.2], [3.84, 6.79, 15.2], [3.84, 5.43, 17.12], [5.76, 9.51, 17.12], [5.76, 8.15, 19.04], [3.84, 6.79, 19.04], [3.81, 5.39, 20.95], [5.76, 9.51, 20.93], [5.7, 8.02, 22.74], [3.79, 6.69, 22.89], [3.91, 5.41, 24.89], [5.61, 9.29, 24.65], [6.73, 2.4, 47.91], [1.34, 3.49, 48.68], [2.49, 2.69, 46.4], [2.47, 10.85, 46.29], [6.37, 2.66, 44.15], [1.23, 3.58, 44.18], [2.52, 2.67, 42.01], [2.5, 10.84, 42.01], [6.36, 2.67, 39.85], [1.22, 3.59, 39.85], [2.52, 2.67, 37.69], [2.5, 10.84, 37.69], [6.36, 2.67, 35.53], [1.22, 3.59, 35.53], [2.52, 2.67, 33.38], [2.5, 10.84, 33.38], [6.41, 2.66, 31.27], [1.26, 3.56, 31.16], [2.69, 2.48, 29.11], [2.62, 10.67, 28.87], [6.39, 2.95, 26.94], [1.26, 3.64, 27.21], [1.6, 6.02, 47.91], [3.9, 7.11, 48.68], [5.05, 6.31, 46.4], [5.03, 3.61, 46.29], [1.25, 6.29, 44.15], [3.8, 7.2, 44.18], [5.08, 6.29, 42.01], [5.06, 3.59, 42.01], [1.24, 6.29, 39.85], [3.78, 7.21, 39.85], [5.08, 6.29, 37.69], [5.06, 3.59, 37.69], [1.24, 6.29, 35.53], [3.78, 7.21, 35.53], [5.08, 6.29, 33.38], [5.06, 3.59, 33.38], [1.19, 6.3, 31.2], [3.7, 7.25, 31.3], [5.0, 6.29, 29.21], [5.1, 3.64, 29.16], [0.97, 6.34, 27.08], [3.59, 6.89, 27.07], [4.17, 9.64, 47.91], [6.47, 10.73, 48.68], [7.61, 9.93, 46.4], [7.59, 7.23, 46.29], [3.81, 9.91, 44.15], [6.36, 10.83, 44.18], [7.64, 9.92, 42.01], [7.62, 7.21, 42.01], [3.8, 9.92, 39.85], [6.34, 10.84, 39.85], [7.64, 9.92, 37.69], [7.62, 7.21, 37.69], [3.8, 9.92, 35.53], [6.34, 10.84, 35.53], [7.64, 9.92, 33.38], [7.62, 7.21, 33.38], [3.78, 9.93, 31.18], [6.34, 10.85, 31.26], [0.01, 10.06, 29.1], [7.45, 7.37, 29.17], [3.99, 9.46, 26.63], [6.27, 0.33, 27.15]], "relaxed_positions_A": [[1.92, 2.34, 7.92], [7.68, 1.2, 7.32], [7.68, 0.0, 9.37], [1.92, 4.08, 9.45], [1.92, 2.7, 11.38], [7.68, 1.34, 11.34], [0.0, 0.0, 13.28], [1.92, 4.08, 13.28], [1.92, 2.72, 15.2], [0.0, 1.36, 15.2], [0.0, 0.0, 17.12], [1.92, 4.08, 17.12], [1.92, 2.72, 19.04], [0.0, 1.36, 19.04], [0.01, 0.0, 21.0], [1.88, 4.03, 20.99], [1.85, 2.69, 22.95], [7.66, 1.29, 23.0], [7.54, 10.68, 24.89], [1.92, 4.12, 24.81], [1.92, 7.77, 7.92], [7.68, 6.64, 7.32], [7.68, 5.44, 9.37], [1.92, 9.51, 9.45], [1.92, 8.14, 11.38], [7.68, 6.77, 11.34], [0.0, 5.43, 13.28], [1.92, 9.51, 13.28], [1.92, 8.15, 15.2], [0.0, 6.79, 15.2], [0.0, 5.43, 17.12], [1.92, 9.51, 17.12], [1.92, 8.15, 19.04], [0.0, 6.79, 19.04], [0.02, 5.45, 20.96], [1.94, 9.51, 21.0], [1.96, 8.16, 22.97], [0.01, 6.84, 22.85], [0.05, 5.69, 24.88], [1.99, 9.54, 24.97], [5.76, 2.34, 7.92], [3.84, 1.2, 7.32], [3.84, 0.0, 9.37], [5.76, 4.08, 9.45], [5.77, 2.7, 11.38], [3.84, 1.34, 11.34], [3.84, 0.0, 13.28], [5.76, 4.08, 13.28], [5.76, 2.72, 15.2], [3.84, 1.36, 15.2], [3.84, 0.0, 17.12], [5.76, 4.08, 17.12], [5.76, 2.72, 19.04], [3.84, 1.36, 19.04], [3.85, 10.87, 20.92], [5.78, 4.09, 20.98], [5.87, 2.8, 22.96], [3.88, 1.53, 22.75], [3.83, 10.63, 24.11], [5.88, 4.12, 24.92], [5.76, 7.77, 7.92], [3.84, 6.64, 7.32], [3.84, 5.44, 9.37], [5.76, 9.51, 9.45], [5.77, 8.14, 11.38], [3.84, 6.77, 11.34], [3.84, 5.43, 13.28], [5.76, 9.51, 13.28], [5.76, 8.15, 15.2], [3.84, 6.79, 15.2], [3.84, 5.43, 17.12], [5.76, 9.51, 17.12], [5.76, 8.15, 19.04], [3.84, 6.79, 19.04], [3.81, 5.38, 20.95], [5.76, 9.51, 20.93], [5.68, 8.03, 22.74], [3.79, 6.68, 22.89], [3.92, 5.42, 24.9], [5.62, 9.28, 24.67], [6.73, 2.4, 47.94], [1.34, 3.49, 48.71], [2.49, 2.69, 46.43], [2.47, 10.85, 46.32], [6.37, 2.67, 44.18], [1.23, 3.58, 44.21], [2.52, 2.67, 42.04], [2.5, 10.84, 42.04], [6.36, 2.67, 39.88], [1.22, 3.59, 39.88], [2.52, 2.67, 37.72], [2.5, 10.84, 37.72], [6.36, 2.67, 35.57], [1.22, 3.59, 35.57], [2.52, 2.67, 33.41], [2.5, 10.84, 33.41], [6.41, 2.66, 31.29], [1.27, 3.57, 31.18], [2.7, 2.48, 29.13], [2.62, 10.67, 28.9], [6.37, 2.96, 26.96], [1.26, 3.63, 27.22], [1.6, 6.02, 47.94], [3.9, 7.11, 48.71], [5.05, 6.31, 46.43], [5.03, 3.61, 46.32], [1.25, 6.29, 44.18], [3.8, 7.2, 44.21], [5.08, 6.29, 42.04], [5.06, 3.59, 42.04], [1.24, 6.29, 39.88], [3.78, 7.21, 39.88], [5.08, 6.29, 37.72], [5.06, 3.59, 37.72], [1.24, 6.29, 35.57], [3.78, 7.21, 35.57], [5.08, 6.29, 33.41], [5.06, 3.59, 33.41], [1.19, 6.3, 31.23], [3.71, 7.25, 31.32], [4.99, 6.29, 29.23], [5.11, 3.64, 29.19], [0.98, 6.35, 27.1], [3.6, 6.91, 27.08], [4.17, 9.64, 47.94], [6.47, 10.73, 48.71], [7.61, 9.93, 46.43], [7.59, 7.23, 46.32], [3.81, 9.91, 44.18], [6.36, 10.83, 44.21], [7.64, 9.92, 42.04], [7.62, 7.21, 42.04], [3.8, 9.92, 39.88], [6.34, 10.84, 39.88], [7.64, 9.92, 37.72], [7.62, 7.21, 37.72], [3.8, 9.92, 35.57], [6.34, 10.84, 35.57], [7.64, 9.92, 33.41], [7.62, 7.21, 33.41], [3.78, 9.93, 31.21], [6.33, 10.85, 31.3], [0.0, 10.06, 29.15], [7.46, 7.36, 29.2], [4.02, 9.49, 26.67], [6.29, 0.33, 27.16]], "largest_force_eV_per_A": 0.02}, "run_times": ["structure search with the learned potential PET-MAD and D3 (146 atoms): 237 s on 16 vCPUs (Intel Xeon).", "r²SCAN+rVV10 potentials and edges of a bulk crystal in our DFT code, 2 runs (2 atoms): 3 to 8 s each on 16 vCPUs (AMD EPYC).", "HSE06 band edges of a bulk crystal in our DFT code, 2 runs (2 atoms): 8 to 15 s each on 16 vCPUs (AMD EPYC, Intel Xeon).", "r²SCAN+rVV10 relaxation of a slab in our DFT code, 3 runs (66 to 146 atoms): 35 to 156 s each on 16 vCPUs (AMD EPYC).", "r²SCAN+rVV10 single point of a slab in our DFT code, 3 runs (66 to 146 atoms): 33 to 129 s each on 16 vCPUs (AMD EPYC)."]}